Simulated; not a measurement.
{"series": "Adsorption of compounds of Al on bare NiSi(010), in the setting Pnma, whose b is the shortest axis, beyond DFT", "what_changes": "the ligands", "about": "These values are gathered from the members' own records, and the series may have further members that aren't given here. A pair of members is compared in the methods that have both. The methods disagree on it if two put it in opposite orders, each by more than any stated margin, and it's otherwise too close to tell if one is within that margin. Signs are counted likewise. A percentage is null where the mean size is within the margin. Agreement between methods doesn't show that they're right.", "quantities": [{"quantity": "adsorption energy, in eV", "methods_and_checks": ["Plane-wave PAW DFT, with one adsorbate in a periodic slab's cell. A learned potential proposed the poses, r²SCAN+rVV10 relaxed the best, and the other functionals took its lowest structure, which they relaxed again on metals and left as it was elsewhere, so another form may be lower in them. Each value is for the lowest structure found in which the adsorbate stays whole, counted from the clean slab and the free adsorbate, and is negative for binding. A member that reacted in every start, or in effect in its lowest structure, is missing. Reactions weren't searched for and no barrier was calculated, so a member with no remark on a lower product may be only metastable too. Members can also differ in their cell, as each one's coverage shows, and unlike surfaces in their slab's thickness and in how fully they're ended. The methods beyond DFT are single points on r²SCAN+rVV10's structures. The RPA takes the whole slab and PBEsol's orbitals, and rSE adds renormalised single excitations. A CCSD(T)-corrected value is RPA+rSE's on the slab, or failing that r²SCAN+rVV10's, plus CCSD(T)'s difference from it on a capped cluster."], "members": [{"member": "AlCl3", "note": "0.9 per nm²; Cl bonded to the surface's Ni at 2.38 Å; counted from a metastable form of the clean slab; counted from the monomer, though its vapour can be largely dimers; in r²SCAN+rVV10 its class is unchecked against measurements; its own record has a doubt; in RPA its class is unchecked against measurements", "RPA": -1.82, "r²SCAN+rVV10": -2.25, "rev-vdW-DF2": -1.96, "vdW-DF2": -1.19}, {"member": "AlMe2Cl", "note": "0.9 per nm²; Al bonded to the surface's Ni at 2.43 Å; counted from a metastable form of the clean slab; counted from the monomer, though its vapour can be largely dimers; the search also met a lower product of a reaction, at -2.53 eV in r²SCAN+rVV10; in r²SCAN+rVV10 its class is unchecked against measurements; its own record has a doubt; in RPA its class is unchecked against measurements", "RPA": -1.36, "r²SCAN+rVV10": -1.9, "rev-vdW-DF2": -1.6, "vdW-DF2": -0.64}, {"member": "AlMe3", "note": "0.9 per nm²; Al bonded to the surface's Ni at 2.40 Å; counted from a metastable form of the clean slab; counted from the monomer, though its vapour can be largely dimers; the search also met a lower product of a reaction, at -2.96 eV in r²SCAN+rVV10; in r²SCAN+rVV10 its class is unchecked against measurements; its own record has a doubt; in RPA its class is unchecked against measurements", "RPA": -0.79, "r²SCAN+rVV10": -1.29, "rev-vdW-DF2": -1.02, "vdW-DF2": -0.33}], "agreement": {"margin": 0.05, "all methods": {"on_each_member's_sign": {"agree": 3, "disagree": 0}, "on_each_pair's_order": {"agree": 3, "disagree": 0}}, "r²SCAN+rVV10 against RPA": {"on_each_member's_sign": {"agree": 3, "disagree": 0}, "on_each_pair's_order": {"agree": 3, "disagree": 0}, "mean_difference": -0.49, "mean_absolute_difference_as_percent_of_the_mean_size": 37.0, "mean_absolute_difference_in_changes_between_members_as_percent_of_their_mean_size": 10.7}, "rev-vdW-DF2 against RPA": {"on_each_member's_sign": {"agree": 3, "disagree": 0}, "on_each_pair's_order": {"agree": 3, "disagree": 0}, "mean_difference": -0.203, "mean_absolute_difference_as_percent_of_the_mean_size": 15.4, "mean_absolute_difference_in_changes_between_members_as_percent_of_their_mean_size": 9.7}, "vdW-DF2 against RPA": {"on_each_member's_sign": {"agree": 3, "disagree": 0}, "on_each_pair's_order": {"agree": 3, "disagree": 0}, "mean_difference": 0.603, "mean_absolute_difference_as_percent_of_the_mean_size": 45.6, "mean_absolute_difference_in_changes_between_members_as_percent_of_their_mean_size": 25.2}}}]}